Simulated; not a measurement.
{"film": "amorphous InGaZnO₄ (cooled at 270 K/ps)", "defect": "one H in an oxygen vacancy", "series": "Single H atoms in oxygen vacancies in amorphous InGaZnO₄ (cooled at 270 K/ps), from site to site", "method": "Plane-wave PAW DFT in our DFT code, at the one k-point (¼, ¼, ¼) and at the film's own fixed lattice. r²SCAN found the structures, with the middle of a smooth cutoff at 330 eV in the searches and then at 540 eV. HSE06, DD-PBE0 and HISS are single points at those structures, at 510 eV. DD-PBE0 has 1/ε∞ = 0.279 of exact exchange, by the film's calculated ε∞, and HISS is a double range-separated hybrid. An even number of electrons was relaxed without spin, and then tested for a lower magnetic state in r²SCAN, but in the hybrids only at saddles with a narrow gap. \"HSE06, relaxed\" is no single point, but has each structure converged again in HSE06. At each charge DFT relaxed starting structures about the site, and for a full shell that stayed there a learned potential proposed more. The lowest form at the site was taken, which needn't be the lowest in the cell. Where hops were searched, it then settled, step by step, into any lower minimum that it reaches with its electrons kept, either over less than 0.2 eV or, if that minimum is no hop away, by a way no higher than its lowest hop. Values are for the settled form unless they say otherwise. Only forms with the H on metal were searched, and a hydroxyl beside trapped electrons may lie lower. Further electrons count as the defect's if a metal within 4.2 Å of the H has a good share of them, so their trap may be a new bond beside it. Some starts at −1 moved metals or an O by 1 to 3 Å to make room for one, and how fast such a form arises is unknown. The learned potential followed up only the first round of those starts, and only where that gave a new or lower form. A hop moves an O or H by over 1.5 Å to another site, or changes what an H is bonded to. It keeps any trapped electrons at every minimum and saddle on its way, and in r²SCAN has a barrier back of at least 0.15 eV. Its barrier is r²SCAN's highest saddle over the start, with no zero-point energy or correction for images. Where it has several, those within 0.1 eV of that one were tested too, and some lower ones, as where its prefactor is large. Its rate adds the waiting time over any of them that lengthens the wait by a quarter or more in some method. An untested one may still be the slowest. A rate is along that one way, and counts no time in any minimum but the start. A hop's end may fall further. A single hop may be undone, so these aren't the activation energies of diffusion. Climbing-image nudged elastic bands (NEBs) ran towards the likeliest neighbouring minima. A saddle was sought at each hump, and any that converged was relaxed down both sides, until saddles, or NEBs with no hump, joined the two ends, or a few rounds had run. The lowest hops found are given, with each sort of end in turn. Rates are from harmonic transition-state theory with quantum modes and no thermal expansion, times Skodje and Truhlar's tunnelling factor for a parabolic barrier. A prefactor is one saddle's rate divided by exp(−barrier/kT), so it includes the zero-point energy, which the barrier leaves out. Every method's rate has r²SCAN's prefactor, in which any other mode within 15 cm⁻¹ of zero counts as 15. The modes are the whole cell's, at the lower cutoff. Structures and charges are r²SCAN's. In, Ga and Zn count as bonded to O within 2.65, 2.35 and 2.5 Å, and to H within 2.45, 2.2 and 2.25. A bond to O is broken or made if it passes that by 0.15 Å on both sides. Coordinates are in Å from the O, the vacant site, the H or the middle of two H.", "film's_making": "The film is modelled by 8 cubic, periodic and stoichiometric cells of 168 atoms, with no surface and no hydrogen of their own. A learned potential cooled each from a melt, at 270 K/ps from 1,900 to 700 K, at no pressure. r²SCAN relaxed the cells to zero pressure, though a cube keeps a shear stress of about 1 GPa, and aged them: it put a vacancy (neutral, and +2) or a proton at each O, or a hydride beside each metal atom, relaxed, undid that and relaxed again, and kept any form that was over 0.04 eV lower with no O–O or metal–metal bond. A wider search can still find lower ones. A sputtered or ALD film isn't made so, and its structure may differ.", "known_errors": "At 34 sites r²SCAN's search was repeated with twice the effort and another seed. Of their 50 lowest barriers, 37 stayed within 0.05 eV. The rest moved by a median of 24%, and three several-fold, mostly as the defect began in another form. At the full cutoff and with opposite finite differences, 12 hops' r²SCAN prefactors moved by 0.08 of a decade (root mean square; 20%), but the harmonic approximation itself wasn't tested. Converged again in cells eight times as large, in r²SCAN at the lower cutoff, 61 barriers moved by 0.10 eV (root mean square; 12% of their mean), and most where the defect rearranges the film widely. Nine more had saddles whose filled level lay over r²SCAN's conduction edge or within 0.3 eV of it, and at least four of those ionised. Even with their electrons kept at the defect, the nine fell by 25% on average (17% in HSE06 at those structures), and two by over 75%. At the same structures, 31 r²SCAN barriers differed in VASP by 0.05 eV (root mean square; 6%). Against the RPA at the same structures, 36 barriers of defects with H were on average 12% lower in r²SCAN, and 7 to 8% in HSE06 and DD-PBE0, while HISS's scattered by 12%. For 24 of bare vacancies, the root mean square difference was 5% in HSE06 and DD-PBE0, 10% in r²SCAN and 14% in HISS.", "lab_check": "We found no measured barrier or rate that is known to be this defect's, so these values are unchecked. Models of films' anneals and transistors' drift that were built on like calculations have missed their tests against measurements.", "cell": {"atoms": "In24 Ga24 Zn24 O96", "side_Å": 13.06, "film's_density_g/cm³": 5.75}, "site": "cell 1, site 146 (InGaZn2), an O that was chosen at random, apart from its cell's others", "charges": [{"charge": "+1", "start": {"vacant_O_site_in_the_perfect_film": {"its_metals_(and_how_many_O_each_has)": "Ga at 1.90 Å (5 O), Zn at 1.98 Å (4 O), Zn at 2.05 Å (4 O), In at 2.19 Å (5 O)", "Bader_charge_e": -1.28, "electron's_potential_energy_over_the_mean_at_O_eV": -0.05}, "hydrogen_is": "H on metal", "hydrogen": [{"nearest_O_Å": 2.516, "its_metals": "Ga at 1.67 Å (5 O), Zn at 1.79 Å (3 O)", "Bader_charge_e": -0.46}]}, "search": "52 relaxations at neighbouring places, 29 NEBs and 35 saddles", "ionising": "It can give electrons to the conduction band, as it becomes a hydroxyl. In r²SCAN the lowest such way found has its top 1.40 eV over the start. That is only an upper bound, and has no rate, since the band lies well over its true edge at this k-point.", "hops": [{"hop": "H moves among the metals", "saddles_on_the_way": 3, "H_moves_Å": [2.68], "film's_change": {"furthest_move": "O by 2.45 Å", "move_over_0.5_Å": "4 O, 2 Zn and 1 Ga", "bonds_broken": "4 Zn–O", "bonds_made": "1 In–O, 2 Ga–O and 1 Zn–O"}, "saddle": {"its_unstable_mode_moves_most": "H", "hydrogen": [{"nearest_O_Å": 2.178, "its_metals": "Zn at 1.53 Å (2 O)", "Bader_charge_e": -0.29}], "atoms_within_3.5_Å_of_the_moving_H_xyz": "H 0.00 0.00 0.00; Zn 1.16 0.87 0.50; O -1.97 -0.63 -0.68; Zn -2.19 1.10 0.50; O 0.89 0.54 2.56; In 0.84 -1.56 2.49; Zn 0.39 1.33 -2.87; O 0.80 2.69 -1.56; O 2.83 1.63 0.28; O -1.44 -2.61 1.41; Ga -2.70 0.44 -1.95; O -1.55 1.81 -2.54", "imaginary_wavenumber_cm⁻¹": 143}, "end": {"hydrogen_is": "H on metal", "hydrogen": [{"nearest_O_Å": 2.733, "its_metals": "Zn at 1.65 Å (3 O), Zn at 1.73 Å (3 O)", "Bader_charge_e": -0.4}]}, "end_over_the_start_eV": {"r²SCAN": 0.21, "HSE06": 0.25, "DD-PBE0": 0.27, "HISS": 0.35}, "barrier_eV": {"r²SCAN": 1.11, "HSE06": 1.19, "DD-PBE0": 1.21, "HISS": 1.29, "HSE06, relaxed": 1.19}, "barrier's_range_across_methods": {"eV": 0.18, "percent_of_their_mean": 15}, "repeats": [{"method": "Exact exchange with RPA correlation in our DFT code, on r²SCAN's orbitals, with a screening cutoff of 200 eV and at the same k-point and structures. The program warns of so coarse a mesh, but in one InGaZnO₄ cell a 2×2×2 one moved a level and two barriers by under 0.01 eV (about 1% of a barrier).", "barrier_eV": 1.27}], "zero-point_change_eV": -0.03, "other_saddles_that_slow_it": [{"over_r²SCAN's_highest_eV": {"r²SCAN": -0.12, "HSE06": -0.19, "DD-PBE0": -0.21, "HISS": -0.26}, "imaginary_wavenumber_cm⁻¹": 72, "zero-point_change_eV": 0.01, "prefactor_THz": {"100 °C": 2.1, "250 °C": 2.3, "400 °C": 2.4}}], "rates": {"100 °C": {"prefactor_THz": 32.0, "log10_of_the_rate_per_second": {"r²SCAN": -1.6, "HSE06": -2.6, "DD-PBE0": -2.9, "HISS": -3.9, "HSE06, relaxed": -2.6}, "range_in_decades": 2.3, "H's_rate_over_D's": 1.2}, "250 °C": {"prefactor_THz": 31.0, "log10_of_the_rate_per_second": {"r²SCAN": 2.6, "HSE06": 1.9, "DD-PBE0": 1.7, "HISS": 1.1, "HSE06, relaxed": 1.9}, "range_in_decades": 1.5, "H's_rate_over_D's": 1.1}, "400 °C": {"prefactor_THz": 31.0, "log10_of_the_rate_per_second": {"r²SCAN": 4.8, "HSE06": 4.4, "DD-PBE0": 4.3, "HISS": 3.8, "HSE06, relaxed": 4.4}, "range_in_decades": 1.0, "H's_rate_over_D's": 1.1}}, "notes": ["At the end, relaxing in HSE06 led to another structure, with a move of 1.1 Å, so that has no value.", "Its rates, and H's over D's (in r²SCAN), count the other saddle given too, while the barrier and the prefactor beside them are those of r²SCAN's highest alone. A height over it is from single points at both saddles, as the search left them, with spin tested only at a narrow gap. Relaxed HSE06 takes HSE06's."]}, {"hop": "H moves among the metals", "saddles_on_the_way": 2, "H_moves_Å": [3.94], "film's_change": {"furthest_move": "O by 2.06 Å", "move_over_0.5_Å": "8 O, 2 Zn and 1 Ga", "bonds_broken": "2 In–O, 2 Ga–O and 1 Zn–O", "bonds_made": "1 In–O, 1 Ga–O and 3 Zn–O"}, "saddle": {"its_unstable_mode_moves_most": "H", "hydrogen": [{"nearest_O_Å": 2.441, "its_metals": "Zn at 1.58 Å (4 O), Ga at 2.03 Å (4 O)", "Bader_charge_e": -0.45}], "atoms_within_3.5_Å_of_the_moving_H_xyz": "H 0.00 0.00 0.00; Zn -1.47 -0.34 0.46; Ga 1.30 1.33 -0.82; O 0.64 0.38 -2.32; O 2.40 -0.16 -0.40; O 0.77 2.37 0.56; O -0.67 -0.17 2.49; Ga 1.73 -1.10 -1.90; O -2.46 -0.58 -1.26; Zn 0.95 -1.14 2.45; Zn -1.15 -0.29 -2.62; In -0.36 1.85 2.31; O -1.81 -2.33 0.92; O 0.60 -2.49 -1.85; O -2.98 0.82 1.18; In -0.06 -3.35 -0.01", "imaginary_wavenumber_cm⁻¹": 119}, "end": {"hydrogen_is": "H on metal", "hydrogen": [{"nearest_O_Å": 2.578, "its_metals": "Zn at 1.83 Å (4 O), In at 1.87 Å (6 O)", "Bader_charge_e": -0.47}]}, "end_over_the_start_eV": {"r²SCAN": 0.86, "HSE06": 0.68, "DD-PBE0": 0.63, "HISS": 0.47, "HSE06, relaxed": 0.68}, "barrier_eV": {"r²SCAN": 1.26, "HSE06": 1.16, "DD-PBE0": 1.12, "HISS": 1.02, "HSE06, relaxed": 1.16}, "barrier's_range_across_methods": {"eV": 0.25, "percent_of_their_mean": 21}, "zero-point_change_eV": 0.06, "rates": {"100 °C": {"prefactor_THz": 0.061, "log10_of_the_rate_per_second": {"r²SCAN": -6.2, "HSE06": -4.8, "DD-PBE0": -4.3, "HISS": -2.9, "HSE06, relaxed": -4.8}, "range_in_decades": 3.3, "H's_rate_over_D's": 1.1}, "250 °C": {"prefactor_THz": 0.082, "log10_of_the_rate_per_second": {"r²SCAN": -1.2, "HSE06": -0.2, "DD-PBE0": 0.2, "HISS": 1.1, "HSE06, relaxed": -0.2}, "range_in_decades": 2.4, "H's_rate_over_D's": 1.1}, "400 °C": {"prefactor_THz": 0.094, "log10_of_the_rate_per_second": {"r²SCAN": 1.5, "HSE06": 2.3, "DD-PBE0": 2.6, "HISS": 3.4, "HSE06, relaxed": 2.3}, "range_in_decades": 1.8, "H's_rate_over_D's": 1.1}}}, {"hop": "from H on metal to a hydroxyl", "saddles_on_the_way": 1, "H_moves_Å": [3.12], "film's_change": {"furthest_move": "O by 1.74 Å", "move_over_0.5_Å": "2 O and 1 Zn", "bonds_broken": "1 In–O and 1 Zn–O", "bonds_made": "3 Zn–O"}, "saddle": {"its_unstable_mode_moves_most": "H", "hydrogen": [{"nearest_O_Å": 1.507, "its_metals": "In at 1.90 Å (4 O)", "Bader_charge_e": 0.0}], "atoms_within_3.5_Å_of_the_moving_H_xyz": "H 0.00 0.00 0.00; O -1.08 -1.04 0.08; In 1.54 0.25 1.09; Zn 0.48 -2.07 -0.78; O -0.21 0.08 2.57; O -0.36 2.04 -1.54; O 2.20 -1.47 -0.12; Ga -1.54 -1.09 1.91; O 1.37 2.44 1.16; Zn -0.31 2.16 2.22; Zn 1.35 2.73 -0.99; In -2.44 -1.54 -1.52; O -2.04 2.37 1.31; O -0.53 -2.39 -2.39", "imaginary_wavenumber_cm⁻¹": 1157}, "end": {"hydrogen_is": "a hydroxyl", "hydrogen": [{"nearest_O_Å": 0.981, "next_O_Å": 2.19, "between_those_O_Å": 3.13, "nearest_O's_metals": "Ga at 1.96 Å (4 O), In at 2.22 Å (5 O), Zn at 2.48 Å (5 O)", "Bader_charge_e": 0.6}], "trapped_electrons": {"of_the_highest_filled_level": "In with 4 O has 22% (and gains 0.69 e), Zn with 4 O has 14% (and gains 0.26 e)", "closest_of_those_metals": "In–Zn at 2.68 Å, against 3.27 in the perfect film"}}, "end_over_the_start_eV": {"r²SCAN": -0.82, "HSE06": -0.88, "DD-PBE0": -0.85, "HISS": -0.76, "HSE06, relaxed": -0.9}, "barrier_eV": {"r²SCAN": 1.6, "HSE06": 1.76, "DD-PBE0": 1.85, "HISS": 2.19, "HSE06, relaxed": 1.75}, "barrier's_range_across_methods": {"eV": 0.58, "percent_of_their_mean": 32}, "zero-point_change_eV": -0.14, "rates": {"100 °C": {"prefactor_THz": 1800.0, "log10_of_the_rate_per_second": {"r²SCAN": -6.4, "HSE06": -8.5, "DD-PBE0": -9.8, "HISS": -14.3, "HSE06, relaxed": -8.4}, "range_in_decades": 7.9, "H's_rate_over_D's": 3.6}, "250 °C": {"prefactor_THz": 490.0, "log10_of_the_rate_per_second": {"r²SCAN": -0.7, "HSE06": -2.3, "DD-PBE0": -3.2, "HISS": -6.4, "HSE06, relaxed": -2.2}, "range_in_decades": 5.6, "H's_rate_over_D's": 2.2}, "400 °C": {"prefactor_THz": 290.0, "log10_of_the_rate_per_second": {"r²SCAN": 2.5, "HSE06": 1.3, "DD-PBE0": 0.6, "HISS": -1.9, "HSE06, relaxed": 1.3}, "range_in_decades": 4.4, "H's_rate_over_D's": 1.8}}}]}], "note_on_the_runs": "A run of rough relaxations has up to four, with the time of all and the steps of the longest.", "run_times": ["rough r²SCAN relaxations of a search, in our DFT code, 18 runs (168 atoms): 288 to 832 s each on 8 vCPUs (AMD EPYC, Intel Xeon).", "rough r²SCAN bands, with their saddles and descents, in our DFT code, 29 runs (168 atoms): 169 to 2,555 s each on 8 vCPUs (AMD EPYC, Intel Xeon).", "r²SCAN saddle search and single point, in our DFT code, 4 runs (168 atoms): 258 to 468 s each on 8 vCPUs (AMD EPYC).", "single points in HSE06, DD-PBE0, HISS, with the search for lower states, in our DFT code, 6 runs (168 atoms): 38 to 125 s each on one H200.", "HSE06 saddle search and single point, in our DFT code, 3 runs (168 atoms): 28 to 75 s each on one H200.", "r²SCAN relaxation and single point, in our DFT code, 3 runs (168 atoms): 222 to 260 s each on 8 vCPUs (AMD EPYC).", "HSE06 relaxation and single point, in our DFT code, 3 runs (168 atoms): 23 to 25 s each on one H200.", "the whole cell's rough r²SCAN force constants, by finite differences, in our DFT code, 4 runs (168 atoms): 178 to 187 s each on one H200.", "single point with r²SCAN, then the RPA, in our DFT code, 2 runs (168 atoms): 92 to 100 s each on one H200.", "the whole cell's rough r²SCAN force constants, by finite differences, in our DFT code (168 atoms): 180 s on one H100.", "single points in r²SCAN, HSE06, DD-PBE0, HISS, with the search for lower states, in our DFT code, 2 runs (168 atoms): 41 to 42 s each on one H100."]}